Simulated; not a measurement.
{"property": "energy of a planar fault in a random alloy", "host": "Ti", "host_structure": "hcp", "alloy": "Ti(1−x)Al(x) at x = 0.167", "fault": "midpoint of the slip by 1/3[1 -1 0 0] on (0 0 0 1)", "series": ["The midpoint of the slip by 1/3[1 -1 0 0] on (0 0 0 1) in hcp Ti(1−x)Al(x)"], "definition": "The energy is the excess over the same cell before it slips, for each unit of area. The midpoint lies at or near the top of the slip's barrier. It's the mean over six planes, each slipped in turn, with no atoms changing places, and so with no segregation. The alloy is taken as random, in the host's structure, and needn't be stable so.", "method": "r²SCAN, with plane waves and PAW, in a leaning periodic cell of 72 atoms with no vacuum, and one fault in its 14 Å. The cell is a special quasirandom one of our own making, with as many guests in each plane, annealed so that their pairs, and the changes in those on slipping, are near a random alloy's. Its volume and c/a and atoms were relaxed. After each slip the atoms and the cell's height relaxed again, with each atomic plane's centre held sideways. The plane waves faded out smoothly about a cutoff of 360 eV, with Gaussian smearing of 0.2 eV, and energies are taken to zero width. It was relaxed on 3×3×2 k-points, and its energy is on 5×5×4. The DFT code's search for lower electronic states ran on each final structure, on the coarser mesh, and included magnetic ones. PBEsol and RPBE repeated every slip as single points on r²SCAN's structures, at 330 and 330 eV. The structures were scaled by 0.989 for PBEsol and 1.011 for RPBE, which brings the pure host to that functional's own volume. There is no spin–orbit coupling, and no vibration or temperature. r²SCAN took 3 such cells, from different seeds, and the energy is their mean. The other methods took the first alone, and add r²SCAN's change from that to the mean. The details below are the first's.", "known_errors": "The energy of slip hasn't been checked against measurements. Denser k-meshes moved three metallic alloys' energies by about 2 mJ/m² or less, which is up to a third of a small one. Six pure metals in this short cell were within 3 mJ/m² of their own records, which is 16% for Ag. Dilute cells from different seeds can be alike, and then understate the error. ", "doubts": ["Some of these results are doubtful; see the notes after them."], "fault_energy_mJ_per_m2": {"r2SCAN": 292, "PBEsol": 291, "RPBE": 294}, "agreement": "The methods agree on the sign. They span 3, or 1% of their mean size.", "by_cell_r2SCAN_mJ_per_m2": [268, 302, 306], "by_slip_mJ_per_m2": {"r2SCAN": [244, 283, 311, 253, 306, 211], "PBEsol": [234, 279, 305, 245, 319, 221], "RPBE": [237, 279, 312, 252, 317, 227]}, "standard_deviation_of_single_slips_r2SCAN_mJ_per_m2": 38.9, "at_the_fault_r2SCAN": {"on_the_coarser_mesh_mJ_per_m2": 267, "expansion_along_the_normal_ang": 0.09, "bonds_across_a_plane": {"Al–Al": {"count": 0.7, "mean_ang": 2.742}, "Al–Ti": {"count": 7.7, "mean_ang": 2.885}, "Ti–Ti": {"count": 16.8, "mean_ang": 2.826}}}, "before_the_slip_r2SCAN": {"a_ang": 2.902, "c_ang": 4.647, "a_over_the_host's": 0.9884, "bonds_in_the_cell": {"Al–Al": {"count": 11.0, "mean_ang": 2.865}, "Al–Ti": {"count": 122.0, "mean_ang": 2.872}, "Ti–Ti": {"count": 299.0, "mean_ang": 2.891}}, "mean_moments_muB": {"Ti": 0.0, "Al": 0.0}, "cell_ang": [[8.706, -5.026, 0.0], [0.0, 10.053, 0.0], [0.0, 0.0, 13.941]], "atoms_ang": ["Ti 1.437 0.852 1.197", "Ti 2.894 3.271 1.147", "Ti 4.387 0.821 1.187", "Ti 5.828 3.286 1.103", "Ti 7.373 0.828 1.201", "Ti 0.000 8.430 1.131", "Al 1.440 5.877 1.196", "Ti 2.930 -1.672 1.099", "Ti 4.246 5.732 1.202", "Ti 5.842 -1.689 1.111", "Ti 7.143 -4.221 1.154", "Al -0.024 3.350 1.185", "Ti 2.940 1.639 3.534", "Ti 4.389 4.081 3.458", "Ti 5.912 1.643 3.470", "Ti 7.280 4.203 3.450", "Ti 0.046 6.744 3.534", "Al 1.428 -0.835 3.488", "Al 2.844 6.678 3.495", "Ti 4.327 -0.852 3.459", "Ti 5.635 -3.342 3.508", "Ti 7.184 -0.908 3.477", "Ti -0.075 1.663 3.447", "Ti 1.476 4.187 3.478", "Ti 1.404 0.822 5.780", "Al 2.905 3.359 5.797", "Ti 4.471 0.865 5.811", "Ti 5.774 3.367 5.795", "Ti 7.390 0.780 5.815", "Ti -0.038 8.458 5.833", "Al 1.456 5.921 5.820", "Ti 2.906 -1.570 5.790", "Ti 4.242 5.884 5.861", "Ti 5.795 -1.632 5.868", "Ti 7.125 -4.173 5.785", "Ti -0.004 3.291 5.780", "Ti 2.887 1.690 8.070", "Ti 4.370 4.151 8.155", "Ti 5.944 1.755 8.091", "Ti 7.227 4.234 8.148", "Al 0.037 6.688 8.139", "Al 1.487 -0.823 8.107", "Ti 2.837 6.789 8.143", "Ti 4.346 -0.784 8.202", "Ti 5.771 -3.261 8.161", "Ti 7.249 -0.833 8.216", "Ti -0.031 1.577 8.126", "Ti 1.433 4.194 8.104", "Ti 1.414 0.796 10.423", "Ti 2.879 3.306 10.432", "Ti 4.413 0.913 10.426", "Al 5.833 3.352 10.431", "Ti 7.333 0.892 10.462", "Ti 0.057 8.355 10.405", "Ti 1.489 5.787 10.445", "Ti 2.956 -1.649 10.486", "Ti 4.364 5.876 10.440", "Al 5.811 -1.603 10.512", "Ti 7.199 -4.174 10.481", "Ti -0.015 3.300 10.508", "Ti 2.894 1.589 12.762", "Ti 4.403 4.146 12.724", "Ti 5.839 1.666 12.747", "Ti 7.271 4.145 12.727", "Ti 0.108 6.767 12.742", "Ti 1.413 -0.776 12.763", "Ti 2.904 6.629 12.844", "Al 4.379 -0.808 12.780", "Ti 5.718 -3.322 12.798", "Al 7.277 -0.820 12.803", "Ti -0.051 1.709 12.827", "Ti 1.428 4.200 12.787"]}, "notes_on_the_results": {"doubts": ["For 12 of the structures r²SCAN's search found a state with moments on most atoms of an element, of up to 0.9 μB, and up to 2.8 meV an atom lower. The host isn't a magnet, so that was taken as the functional's error, and the state without spin is given. Other structures kept more local moments, so their energies may be too low against these.", "r²SCAN gave atoms moments of up to 0.93 μB, though the host isn't a magnet. It tends to overstate metals' magnetism."]}, "run_times": ["r²SCAN relaxation of the perfect crystal, in the DFT code (2 atoms): 17 s on 8 vCPUs (AMD EPYC).", "r²SCAN relaxation and single point of the perfect alloy, in the DFT code, 3 runs (72 atoms): 2,550 to 5,054 s each on 16 vCPUs (Intel Xeon).", "r²SCAN relaxation and single point of the alloy, slipped on one plane, in the DFT code, 18 runs (72 atoms): 1,986 to 12,568 s each on 16 vCPUs (AMD EPYC, Intel Xeon).", "PBEsol search for the perfect crystal's volume, in the DFT code (2 atoms): 5 s on 8 vCPUs (AMD EPYC).", "PBEsol single points on r²SCAN's structures, in the DFT code, 7 runs (72 atoms): 439 to 594 s each on 16 vCPUs (AMD EPYC, Intel Xeon, Intel Xeon 6975P-C).", "RPBE search for the perfect crystal's volume, in the DFT code (2 atoms): 7 s on 8 vCPUs (AMD EPYC).", "RPBE single points on r²SCAN's structures, in the DFT code, 7 runs (72 atoms): 217 to 4,953 s each on 16 vCPUs (AMD EPYC 9755, AMD EPYC 9R45, Intel Xeon, Intel Xeon Platinum 8488C)."]}